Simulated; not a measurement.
{"material": "amorphous Si₆₈La₂₁Al₁₁ oxynitride with 33% N", "family": "silicate, aluminate and oxynitride glasses", "design": {"Al": 11, "Mg": 0, "Sr": 0, "La": 21, "Y": 0, "Sc": 0, "Ta": 0, "Ti": 0, "nitrogen": 33}, "nominal_atomic_percent": {"Si": 26.36, "La": 8.14, "Al": 4.26, "O": 41.02, "N": 20.21}, "method": "One small cell of this glass, which a learned potential quenched from the melt. r²SCAN in the DFT code relaxed the atoms without spin, in a cell whose volume the potential had set, and HSE06 was run on the result. A gap lies between a cell's highest filled and lowest empty levels at Γ, so tail and defect states count. The formation energy is from the elements' crystals and O₂ and N₂ molecules, with no correction. The quench is many orders of magnitude faster than any real melt's, and the glass has no hydrogen or pores, so a deposited film may be denser or lighter. This composition may crystallise, unmix or lose nitrogen when it is really melted.", "check_against_measurements": "None of these values has been checked against measurements.", "atoms_in_the_cell": {"Al": 4, "La": 6, "N": 16, "O": 33, "Si": 21}, "shows_crystalline_order": false, "formation_energy_ev_per_atom": -2.42, "r2scan_gap_ev": 3.298, "hse06_gap_ev": 4.298, "relaxation": {"converged": true, "steps": 8, "energy_change_ev": -0.137, "largest_force_left_ev_per_angstrom": 0.022}, "structure_from_the_learned_potential": {"cubic_cell_side_angstrom": 10.21, "positions_angstrom": {"Al": [[0.268, 5.977, 2.215], [5.027, 7.845, 3.715], [4.742, 0.81, 7.974], [5.29, 5.812, 9.235]], "La": [[9.342, 5.664, 9.146], [0.714, 9.366, 8.564], [8.339, 3.08, 1.928], [2.392, 3.291, 6.699], [1.484, 6.798, 5.887], [5.714, 0.303, 1.746]], "N": [[7.213, 4.493, 3.591], [1.119, 7.486, 3.068], [8.627, 6.156, 1.82], [6.423, 7.053, 2.85], [7.661, 0.631, 5.632], [8.91, 7.14, 4.434], [9.516, 2.381, 4.131], [7.188, 3.312, 6.119], [0.002, 9.985, 4.286], [6.342, 4.389, 8.571], [8.267, 5.914, 7.082], [3.679, 5.582, 10.163], [1.422, 1.689, 8.746], [2.014, 2.23, 3.939], [5.85, 5.368, 5.853], [6.405, 1.516, 8.067]], "O": [[4.699, 3.276, 4.554], [4.269, 1.683, 2.531], [3.849, 8.296, 2.501], [7.259, 8.692, 0.757], [3.399, 1.104, 6.796], [2.605, 2.973, 0.537], [5.066, 9.73, 6.563], [5.783, 9.414, 4.15], [1.078, 4.46, 5.132], [4.191, 2.736, 8.744], [1.454, 5.549, 0.847], [2.466, 8.823, 6.965], [6.263, 2.457, 0.445], [2.208, 8.068, 0.515], [1.855, 10.038, 2.301], [2.798, 9.937, 4.641], [4.162, 7.379, 5.204], [6.545, 6.382, 0.059], [4.947, 6.869, 7.883], [3.812, 0.5, 9.551], [9.326, 0.224, 10.152], [9.225, 8.863, 2.182], [9.423, 3.282, 9.982], [3.216, 5.439, 6.59], [9.116, 1.901, 7.64], [9.539, 7.9, 9.922], [0.537, 4.035, 7.965], [9.816, 8.043, 6.814], [7.142, 8.255, 6.203], [3.301, 4.281, 2.558], [7.753, 0.927, 2.91], [1.473, 6.765, 8.608], [0.294, 4.296, 2.697]], "Si": [[2.886, 4.497, 1.001], [8.487, 7.322, 6.166], [7.004, 4.79, 7.02], [4.594, 6.315, 6.409], [6.483, 9.596, 5.6], [2.283, 8.451, 2.139], [8.884, 9.08, 0.628], [7.629, 1.852, 6.888], [7.165, 7.092, 1.324], [10.197, 2.647, 8.679], [8.772, 0.916, 4.249], [3.594, 2.848, 3.371], [3.393, 9.812, 6.126], [7.757, 6.098, 3.409], [1.581, 0.492, 3.796], [6.199, 4.016, 4.857], [9.894, 8.405, 3.564], [5.957, 2.824, 9.098], [0.613, 3.364, 4.017], [2.894, 1.896, 9.553], [2.319, 6.611, 9.947]]}}, "structure_relaxed_by_dft": {"cubic_cell_side_angstrom": 10.21, "positions_angstrom": {"Al": [[0.261, 5.966, 2.211], [5.042, 7.838, 3.707], [4.73, 0.849, 7.968], [5.319, 5.829, 9.236]], "La": [[9.343, 5.691, 9.109], [0.677, 9.393, 8.572], [8.364, 3.106, 1.929], [2.409, 3.312, 6.712], [1.476, 6.797, 5.86], [5.78, 0.346, 1.736]], "N": [[7.212, 4.487, 3.597], [1.112, 7.477, 3.06], [8.631, 6.143, 1.82], [6.443, 7.046, 2.852], [7.66, 0.622, 5.64], [8.919, 7.13, 4.437], [9.477, 2.422, 4.157], [7.167, 3.293, 6.135], [0.003, 10.003, 4.281], [6.335, 4.385, 8.577], [8.24, 5.89, 7.059], [3.693, 5.577, 10.153], [1.401, 1.692, 8.768], [2.0, 2.228, 3.931], [5.815, 5.338, 5.858], [6.407, 1.517, 8.093]], "O": [[4.703, 3.245, 4.536], [4.246, 1.667, 2.51], [3.851, 8.265, 2.502], [7.276, 8.694, 0.76], [3.368, 1.103, 6.8], [2.626, 2.971, 0.541], [5.063, 9.735, 6.552], [5.803, 9.411, 4.127], [1.086, 4.462, 5.143], [4.178, 2.723, 8.722], [1.47, 5.538, 0.859], [2.459, 8.815, 6.955], [6.235, 2.476, 0.462], [2.223, 8.052, 0.523], [1.856, 10.014, 2.298], [2.806, 9.938, 4.634], [4.181, 7.374, 5.197], [6.579, 6.396, 0.046], [4.961, 6.881, 7.878], [3.793, 0.501, 9.55], [9.308, 0.231, 10.158], [9.237, 8.894, 2.192], [9.415, 3.339, 9.963], [3.196, 5.474, 6.607], [9.112, 1.915, 7.65], [9.584, 7.912, 9.959], [0.53, 4.037, 7.921], [9.799, 8.019, 6.84], [7.132, 8.227, 6.161], [3.327, 4.276, 2.558], [7.765, 0.922, 2.92], [1.468, 6.753, 8.623], [0.312, 4.291, 2.709]], "Si": [[2.896, 4.492, 1.004], [8.484, 7.301, 6.165], [6.968, 4.769, 7.021], [4.588, 6.323, 6.41], [6.478, 9.588, 5.589], [2.293, 8.435, 2.143], [8.889, 9.086, 0.633], [7.626, 1.837, 6.899], [7.176, 7.095, 1.327], [10.188, 2.679, 8.683], [8.773, 0.934, 4.259], [3.6, 2.83, 3.362], [3.38, 9.823, 6.133], [7.768, 6.075, 3.397], [1.593, 0.485, 3.788], [6.195, 3.996, 4.855], [9.889, 8.4, 3.562], [5.944, 2.831, 9.117], [0.604, 3.369, 4.036], [2.887, 1.898, 9.547], [2.317, 6.596, 9.958]]}}, "run_times": ["a learned potential's quench at 7 K/ps in LAMMPS, 4 melts to a run, 4 runs (397 to 400 atoms): 4,510 to 5,756 s each on 4 vCPUs (AMD EPYC).", "a learned potential's quench of 6 small cells in LAMMPS (80 atoms): 226 s on 4 vCPUs (AMD EPYC).", "r²SCAN relaxation, 6 runs (80 atoms): 35 to 79 s each on 16 vCPUs (AMD EPYC, Intel Xeon).", "r²SCAN single point, 6 runs (80 atoms): 6 to 13 s each on 16 vCPUs (AMD EPYC, Intel Xeon).", "HSE06 single point, 6 runs (80 atoms): 18 to 56 s each on 16 vCPUs (AMD EPYC, Intel Xeon)."]}